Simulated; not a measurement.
{"subject": "Diffusion of the Al vacancy along the (112)[1-10] symmetric tilt boundary of CuAl2 (θ phase)", "series": ["Vacancies, alone or with a guest, diffusing along the (112)[1-10] symmetric tilt boundary of CuAl2 (θ phase), in which the moving element changes", "Diffusion of the Al vacancy along grain boundaries of CuAl2 (θ phase), in which the boundary changes"], "method": "Plane-wave PAW r²SCAN, at a cutoff of 450 eV, with no spin–orbit coupling, zero-point energy, tunnelling or entropy. The periodic cell has 138 sites and one defect, 9.8 Å from its images. Its size is fixed, as are the atoms at its second boundary, 12.1 Å away. The perfect crystal's cell has 96 sites, and meshes that are about as dense. A learned potential proposed the defect's forms and the hops between them, some of several atoms at once, within about 4.5 Å of the boundary. An optimiser of ours then relaxed on r²SCAN's forces the forms that might be lowest, and the forms and saddles of the lowest routes, aiming at 0.03 eV/Å, on 6 k-points and with a Gaussian smearing of 0.25 eV. Those runs had no spin. For some lesser hop it found only a path that stays under the route's top, and no saddle. Each relaxed hop was traced from end to end, in steps that move no atom by more than about 1 Å, so a short one may have no points but its ends and its top. No frequencies were calculated. Each energy is a single point on 31 k-points, with a search for lower electronic states, extrapolated from a smearing of 0.15 eV. There the program solves a few k-points and interpolates to the rest, and the search's trials take a coarser mesh. The other methods are such single points on r²SCAN's deciding structures, on 31 k-points, scaled to their own volume of CuAl2: PBEsol (360 eV, lengths × 1.0011) and RPBE (360 eV, lengths × 1.0199). Lengths, charges and moments are r²SCAN's. A route is a chain of hops that carries the defect on without end, at least partly along the named direction, and its migration barrier is its highest point over that defect's lowest form. Either element could hop into the vacancy, making antisites near it (up to three in the search's starts), so the defect is any such group that lacks one Al atom, and it travels whole. Routes that need a second vacancy are left out. The clean boundary has the crystal's composition, and a strongly bound defect may mean that a real one doesn't. Each migration barrier counts from the lowest state in its own cell, so where the boundary binds the mover it can have a higher one than the crystal and still carry more.", "known_errors": "In random cases without a gap, a second search, twice as hard and on another potential, changed the easiest direction's value by 0.03 eV on average (2% of the mean value), and by over 0.1 eV in 4 of 32, and the other direction's by 0.02 eV on average (1% of the mean value), and by over 0.1 eV in 3 of 32. In tests, mostly of metals' grain boundaries, a new search in a cell of about twice the area changed the easiest direction's value by 0.15 eV on average (8% of the mean value), and by over 0.1 eV in 7 of 12, and the other direction's by 0.13 eV on average (6% of the mean value), and by over 0.1 eV in 3 of 11. One ordered boundary or interface at 0 K isn't a real one, which is more disordered and has many routes. ", "lab_check": "Too few measurements could be compared to pass or fail our migration barriers in conducting compounds. The mean error of r²SCAN was 1.56 eV for 3 loosely measured activation energies of guests in films of TiN (205% of their size, with all of ours too high). Such measurements disagree widely, and a film may have open gaps between its grains.", "clean_boundary": {"method": "r²SCAN", "crystal": "θ phase", "disorientation_deg": 59.03, "energy_J_m2": 0.232, "excess_volume_A": 0.06, "roomiest_hole_radius_A": 2.33, "roomiest_hole_radius_in_the_bulk_A": 1.85, "repeat_in_coincidence_cells": 2, "found_by": "A search of 14,672 trials on interatomic potentials, ranked by the learned PET-MAD, varied the grains' slide, the boundary's number of atoms and its repeat, at the crystal's composition. r²SCAN relaxed the lowest candidates, and this is the lowest of those that ended soundly, or the simplest that ties with it."}, "in_the_perfect_crystal": [{"defect": "the Al vacancy", "searched": {"PET-MAD": {"starts": 163, "forms": 129, "paths": 31}, "r²SCAN": {"forms": 8, "paths": 2}}, "forms": [{"form": "A", "emptiest_Al_site_before_it_was_emptied": {"neighbours_A": {"Cu": [2.56, 2.56, 2.56, 2.56], "Al": [2.7, 2.85, 2.85, 3.07, 3.07, 3.07, 3.07, 3.19, 3.19, 3.19, 3.19]}, "next_atom_beyond_those_A": 4.24, "Voronoi_volume_A3": 15.6}, "nearest_atom_to_that_site_now_A": 2.59, "over_the_lowest_form_eV": {"r²SCAN": 0.0}}, {"form": "B", "antisites": ["Cu on Al, 2.6 Å from the empty site"], "element_of_the_empty_site": "Cu", "emptiest_Cu_site_before_it_was_emptied": {"neighbours_A": {"Cu": [2.4, 2.4], "Al": [2.56, 2.56, 2.56, 2.56, 2.56, 2.56, 2.56, 2.56]}, "next_atom_beyond_those_A": 4.24, "Voronoi_volume_A3": 12.1}, "nearest_atom_to_that_site_now_A": 2.32, "over_the_lowest_form_eV": {"r²SCAN": 0.28}}, {"form": "C", "antisites": ["Cu on Al, 4.2 Å from the empty site"], "element_of_the_empty_site": "Cu", "emptiest_Cu_site_before_it_was_emptied": {"neighbours_A": {"Cu": [2.4, 2.4], "Al": [2.56, 2.56, 2.56, 2.56, 2.56, 2.56, 2.56, 2.56]}, "next_atom_beyond_those_A": 4.24, "Voronoi_volume_A3": 12.1}, "nearest_atom_to_that_site_now_A": 2.32, "over_the_lowest_form_eV": {"r²SCAN": 0.32}}, {"form": "D", "antisites": ["Cu on Al, 4.2 Å from the empty site"], "element_of_the_empty_site": "Cu", "emptiest_Cu_site_before_it_was_emptied": {"neighbours_A": {"Cu": [2.4, 2.4], "Al": [2.56, 2.56, 2.56, 2.56, 2.56, 2.56, 2.56, 2.56]}, "next_atom_beyond_those_A": 4.24, "Voronoi_volume_A3": 12.1}, "nearest_atom_to_that_site_now_A": 2.34, "over_the_lowest_form_eV": {"r²SCAN": 0.35}}, {"form": "E", "antisites": ["Al on Cu, 2.6 Å from the empty site", "Cu on Al, 3.2 Å from the empty site"], "element_of_the_empty_site": "Al", "emptiest_Al_site_before_it_was_emptied": {"neighbours_A": {"Cu": [2.56, 2.56, 2.56, 2.56], "Al": [2.7, 2.85, 2.85, 3.07, 3.07, 3.07, 3.07, 3.19, 3.19, 3.19, 3.19]}, "next_atom_beyond_those_A": 4.24, "Voronoi_volume_A3": 15.6}, "nearest_atom_to_that_site_now_A": 2.21, "over_the_lowest_form_eV": {"r²SCAN": 0.8}}, {"form": "F", "antisites": ["Al on Cu, 2.6 Å from the empty site", "Cu on Al, 3.2 Å from the empty site"], "element_of_the_empty_site": "Al", "emptiest_Al_site_before_it_was_emptied": {"neighbours_A": {"Cu": [2.56, 2.56, 2.56, 2.56], "Al": [2.7, 2.85, 2.85, 3.07, 3.07, 3.07, 3.07, 3.19, 3.19, 3.19, 3.19]}, "next_atom_beyond_those_A": 4.24, "Voronoi_volume_A3": 15.6}, "nearest_atom_to_that_site_now_A": 2.32, "over_the_lowest_form_eV": {"r²SCAN": 0.86}}, {"form": "G", "antisites": ["Al on Cu, 2.4 Å from the empty site", "Cu on Al, 2.6 Å from the empty site", "Cu on Al, 2.6 Å from the empty site"], "element_of_the_empty_site": "Cu", "emptiest_Cu_site_before_it_was_emptied": {"neighbours_A": {"Cu": [2.4, 2.4], "Al": [2.56, 2.56, 2.56, 2.56, 2.56, 2.56, 2.56, 2.56]}, "next_atom_beyond_those_A": 4.24, "Voronoi_volume_A3": 12.1}, "nearest_atom_to_that_site_now_A": 1.82, "over_the_lowest_form_eV": {"r²SCAN": 0.96}}], "main_hops": [{"hop": 1, "between_forms": ["A", "A"], "atoms_that_move_A": [["Al", 2.63]], "Al_at_the_top": {"neighbours_A": {"Al": [2.8, 2.8, 2.8, 2.8, 2.93, 2.93], "Cu": [3.2, 3.2, 3.2, 3.21, 3.21, 3.21, 3.21, 3.21]}, "next_atom_beyond_those_A": 3.71, "Voronoi_volume_A3": 19.8, "Bader_charge_e": 0.47}, "top_over_its_two_ends_eV": {"r²SCAN": [0.51, 0.51]}, "top_over_the_lowest_form_eV": {"r²SCAN": 0.51}}, {"hop": 2, "between_forms": ["A", "A"], "atoms_that_move_A": [["Al", 2.64]], "Al_at_the_top": {"neighbours_A": {"Cu": [2.33, 2.33]}, "next_atom_beyond_those_A": 2.78, "Voronoi_volume_A3": 19.0, "Bader_charge_e": 1.24}, "top_over_its_two_ends_eV": {"r²SCAN": [0.56, 0.56]}, "top_over_the_lowest_form_eV": {"r²SCAN": 0.56}}], "lowest_route_in_any_direction": {"hops_in_a_repeat": 2, "repeat_A": 4.87, "highest_hop": 2, "migration_barrier_eV": {"r²SCAN": 0.56, "PBEsol": 0.52, "RPBE": 0.51}}}], "at_the_boundary": [{"defect": "the Al vacancy", "searched": {"PET-MAD": {"starts": 818, "forms": 303, "paths": 894}, "r²SCAN": {"forms": 17, "paths": 7, "further_tops_looked_at": 13}}, "forms": [{"form": "A", "antisites": ["Al on Cu, 3.7 Å from the empty site", "Cu on Al, 4.0 Å from the empty site", "Cu on Al, 4.8 Å from the empty site"], "element_of_the_empty_site": "Cu", "emptiest_Cu_site_before_it_was_emptied": {"height_A": 0.21, "neighbours_A": {"Al": [2.39, 2.44, 2.45, 2.52, 2.56, 2.6, 2.69], "Cu": [2.52, 2.74, 2.98]}, "next_atom_beyond_those_A": 3.19, "Voronoi_volume_A3": 13.1}, "nearest_atom_to_that_site_now_A": 2.04, "over_the_lowest_form_eV": {"r²SCAN": 0.0}}, {"form": "B", "antisites": ["Cu on Al, 3.7 Å from the empty site"], "element_of_the_empty_site": "Cu", "emptiest_Cu_site_before_it_was_emptied": {"height_A": 0.21, "neighbours_A": {"Al": [2.39, 2.44, 2.45, 2.52, 2.56, 2.6, 2.69], "Cu": [2.52, 2.74, 2.98]}, "next_atom_beyond_those_A": 3.19, "Voronoi_volume_A3": 13.1}, "nearest_atom_to_that_site_now_A": 2.12, "over_the_lowest_form_eV": {"r²SCAN": 0.09}}, {"form": "C", "antisites": ["Cu on Al, 2.8 Å from the empty site"], "element_of_the_empty_site": "Cu", "emptiest_Cu_site_before_it_was_emptied": {"height_A": 0.03, "neighbours_A": {"Al": [2.43, 2.46, 2.58, 2.59, 2.62, 2.66, 2.77], "Cu": [2.48, 2.72]}, "next_atom_beyond_those_A": 3.1, "Voronoi_volume_A3": 13.8}, "nearest_atom_to_that_site_now_A": 2.2, "over_the_lowest_form_eV": {"r²SCAN": 0.15}}, {"form": "D", "antisites": ["Cu on Al, 2.5 Å from the empty site"], "element_of_the_empty_site": "Cu", "emptiest_Cu_site_before_it_was_emptied": {"height_A": 0.07, "neighbours_A": {"Al": [2.41, 2.54, 2.56, 2.61, 2.66, 2.69, 2.83, 2.87, 2.92], "Cu": [2.5, 2.89]}, "next_atom_beyond_those_A": 3.44, "Voronoi_volume_A3": 13.9}, "nearest_atom_to_that_site_now_A": 2.09, "over_the_lowest_form_eV": {"r²SCAN": 0.32}}, {"form": "E", "antisites": ["Cu on Al, 2.5 Å from the empty site"], "atoms_between_sites": ["Al"], "element_of_the_empty_site": "Cu", "emptiest_Cu_site_before_it_was_emptied": {"height_A": 0.07, "neighbours_A": {"Al": [2.41, 2.54, 2.56, 2.61, 2.66, 2.69, 2.83, 2.87, 2.92], "Cu": [2.5, 2.89]}, "next_atom_beyond_those_A": 3.44, "Voronoi_volume_A3": 13.9}, "nearest_atom_to_that_site_now_A": 1.37, "host_atoms_well_off_their_sites": 1, "over_the_lowest_form_eV": {"r²SCAN": 0.33}}, {"form": "F", "emptiest_Al_site_before_it_was_emptied": {"height_A": 0.22, "neighbours_A": {"Cu": [2.43, 2.46, 2.49], "Al": [2.66, 2.68, 2.82, 2.92, 2.94, 2.96, 2.99, 3.01, 3.06]}, "next_atom_beyond_those_A": 3.76, "Voronoi_volume_A3": 14.9}, "nearest_atom_to_that_site_now_A": 1.56, "host_atoms_well_off_their_sites": 1, "over_the_lowest_form_eV": {"r²SCAN": 0.45}}, {"form": "G", "emptiest_Al_site_before_it_was_emptied": {"height_A": 0.68, "neighbours_A": {"Cu": [2.44, 2.46, 2.56, 2.62, 2.66], "Al": [2.67, 2.74, 2.75, 2.76, 2.82, 3.07]}, "next_atom_beyond_those_A": 3.5, "Voronoi_volume_A3": 14.5}, "nearest_atom_to_that_site_now_A": 1.54, "host_atoms_well_off_their_sites": 1, "over_the_lowest_form_eV": {"r²SCAN": 0.55}}, {"form": "H", "emptiest_Al_site_before_it_was_emptied": {"height_A": 0.2, "neighbours_A": {"Cu": [2.45, 2.46, 2.54], "Al": [2.72, 2.76, 2.81, 2.84, 2.84, 2.87, 2.9, 3.06]}, "next_atom_beyond_those_A": 3.19, "Voronoi_volume_A3": 14.9}, "nearest_atom_to_that_site_now_A": 2.4, "over_the_lowest_form_eV": {"r²SCAN": 0.62}}, {"form": "I", "emptiest_Al_site_before_it_was_emptied": {"height_A": 0.87, "neighbours_A": {"Cu": [2.53, 2.63, 2.69, 2.94, 3.1], "Al": [2.74, 2.81, 2.82, 2.86, 2.99, 3.01, 3.14, 3.18]}, "next_atom_beyond_those_A": 3.28, "Voronoi_volume_A3": 16.0}, "nearest_atom_to_that_site_now_A": 2.54, "over_the_lowest_form_eV": {"r²SCAN": 0.66}}, {"form": "J", "antisites": ["Cu on Al, 5.1 Å from the empty site"], "atoms_between_sites": ["Al", "Al", "Al", "Al", "Cu"], "element_of_the_empty_site": "Cu", "emptiest_Cu_site_before_it_was_emptied": {"height_A": 0.03, "neighbours_A": {"Al": [2.43, 2.46, 2.58, 2.59, 2.62, 2.66, 2.77], "Cu": [2.48, 2.72]}, "next_atom_beyond_those_A": 3.1, "Voronoi_volume_A3": 13.8}, "nearest_atom_to_that_site_now_A": 1.49, "host_atoms_well_off_their_sites": 4, "over_the_lowest_form_eV": {"r²SCAN": 0.74}}, {"form": "K", "emptiest_Al_site_before_it_was_emptied": {"height_A": 2.4, "neighbours_A": {"Cu": [2.54, 2.55, 2.59, 2.69, 2.83], "Al": [2.84, 2.84, 2.86, 2.88, 3.04, 3.04, 3.06, 3.11, 3.18, 3.22]}, "next_atom_beyond_those_A": 4.21, "Voronoi_volume_A3": 15.4}, "nearest_atom_to_that_site_now_A": 2.04, "host_atoms_well_off_their_sites": 1, "over_the_lowest_form_eV": {"r²SCAN": 0.86}}], "main_hops": [{"hop": 1, "between_forms": ["J", "E"], "atoms_that_move_A": [["Al", 2.05], ["Cu", 1.4], ["Al", 1.0]], "Al_at_the_top": {"height_A": 0.08, "neighbours_A": {"Cu": [2.37, 2.41, 2.56], "Al": [2.49, 2.57, 2.69, 2.75, 2.97]}, "next_atom_beyond_those_A": 3.17, "Voronoi_volume_A3": 15.2}, "top_over_its_two_ends_eV": {"r²SCAN": [0.17, 0.58]}, "top_over_the_lowest_form_eV": {"r²SCAN": 0.91}}, {"hop": 2, "between_forms": ["G", "I"], "atoms_that_move_A": [["Al", 2.06], ["Cu", 1.33]], "Al_at_the_top": {"height_A": 0.11, "neighbours_A": {"Cu": [2.34, 2.42, 2.43, 2.53], "Al": [2.66, 2.85]}, "next_atom_beyond_those_A": 3.27, "Voronoi_volume_A3": 17.9}, "top_over_its_two_ends_eV": {"r²SCAN": [0.46, 0.35]}, "top_over_the_lowest_form_eV": {"r²SCAN": 1.01}}, {"hop": 3, "between_forms": ["K", "H"], "atoms_that_move_A": [["Al", 1.94]], "Al_at_the_top": {"height_A": 1.26, "neighbours_A": {"Cu": [2.47, 2.54, 2.57], "Al": [2.65, 2.67, 2.69]}, "next_atom_beyond_those_A": 3.01, "Voronoi_volume_A3": 18.1}, "top_over_its_two_ends_eV": {"r²SCAN": [0.25, 0.49]}, "top_over_the_lowest_form_eV": {"r²SCAN": 1.12}}, {"hop": 4, "between_forms": ["K", "I"], "atoms_that_move_A": [["Al", 2.97], ["Al", 0.98]], "Al_at_the_top": {"height_A": 1.88, "neighbours_A": {"Cu": [2.59, 2.94, 2.96, 3.15], "Al": [2.61, 2.68, 2.71, 2.74, 2.88]}, "next_atom_beyond_those_A": 3.29, "Voronoi_volume_A3": 18.7}, "top_over_its_two_ends_eV": {"r²SCAN": [0.25, 0.46]}, "top_over_the_lowest_form_eV": {"r²SCAN": 1.12}}], "lowest_route_along_[1-10]": {"hops_in_a_repeat": 8, "repeat_A": {"[1-10]": 8.49, "[11-1]": 4.88}, "highest_hop": 4, "migration_barrier_eV": {"r²SCAN": 1.12, "PBEsol": 1.24, "RPBE": 0.99}}, "lowest_route_along_[11-1]": {"hops_in_a_repeat": 8, "repeat_A": {"[1-10]": 8.49, "[11-1]": 4.88}, "highest_hop": 4, "migration_barrier_eV": {"r²SCAN": 1.12, "PBEsol": 1.24, "RPBE": 0.99}}}], "result": {"in the perfect crystal": {"migration_barrier_eV": {"r²SCAN": 0.56, "PBEsol": 0.52, "RPBE": 0.51}}, "along [1-10]": {"migration_barrier_eV": {"r²SCAN": 1.12, "PBEsol": 1.24, "RPBE": 0.99}}, "along [11-1]": {"migration_barrier_eV": {"r²SCAN": 1.12, "PBEsol": 1.24, "RPBE": 0.99}}, "segregation_energy_eV_negative_if_bound": {"r²SCAN": -1.24, "PBEsol": -1.42, "RPBE": -1.16}, "easiest_top_over_the_lowest_state_in_the_perfect_crystal_eV": {"r²SCAN": -0.13, "PBEsol": -0.18, "RPBE": -0.18}, "easiest_direction_less_the_perfect_crystal_eV": {"r²SCAN": 0.56, "PBEsol": 0.72, "RPBE": 0.47}, "agreement": "The methods agree on the sign. In r²SCAN, PBEsol and RPBE the migration barrier is higher along the boundary. They span 0.25 eV, or 35% of the largest.", "with_the_segregation_energy_counted": {"about": "That difference plus the segregation energy is the change in the activation energy of the flux that this defect carries, while it's dilute and in equilibrium with the perfect crystal. A strongly bound one soon fills its sites, and then gains less. Another defect may carry more.", "easiest_direction_less_the_perfect_crystal_eV": {"r²SCAN": -0.68, "PBEsol": -0.7, "RPBE": -0.69}, "agreement": "The methods agree on the sign. In r²SCAN, PBEsol and RPBE that flux has a lower activation energy along the boundary. They span 0.02 eV, or 3% of the largest."}, "log10_rates": {"about": "The common logarithm of (kT/h) exp(−E/kT), per second, with that migration barrier as E. The prefactor is assumed, and entropies and correlation are left out, so it may be off by a few powers of ten. It's for a defect that is already there.", "at_100_C": {"easiest direction": {"r²SCAN": -2.2, "PBEsol": -3.9, "RPBE": -0.5, "spread": 3.4}, "perfect crystal": {"r²SCAN": 5.3, "PBEsol": 5.9, "RPBE": 6.0, "spread": 0.7}}, "at_400_C": {"easiest direction": {"r²SCAN": 4.8, "PBEsol": 3.9, "RPBE": 5.7, "spread": 1.8}, "perfect crystal": {"r²SCAN": 9.0, "PBEsol": 9.3, "RPBE": 9.3, "spread": 0.3}}}}, "structures": {"of": "the Al vacancy, at the boundary, relaxed in r²SCAN", "cell_A": [[8.4873, 4.8752, 0.0], [0.0, 9.7504, 0.0], [0.0, 0.0, 24.1337]], "boundary_at_z_A": 12.07, "symbols": "Cu Cu Cu Cu Cu Cu Cu Cu Cu Cu Cu Al Al Al Al Al Al Al Al Al Al Al Al Al Al Al Cu Cu Cu Cu Cu Cu Cu Cu Cu Cu Cu Cu Cu Cu Cu Cu Cu Cu Cu Cu Cu Cu Cu Cu Cu Cu Cu Cu Cu Cu Cu Cu Cu Cu Cu Al Al Al Al Al Al Al Al Al Al Al Al Al Al Al Al Al Al Al Al Al Al Al Al Al Al Al Al Al Al Al Al Al Al Al Al Al Al Al Al Al Al Al Al Al Al Al Al Al Al Al Al Al Al Al Al Al Al Al Al Al Al Al Al Al Al Al Al Al Al Al Al Al Al Al Al", "lowest_form_A": [[2.21, 10.49, 0.03], [5.4, 8.66, 0.21], [7.33, 7.24, 1.54], [7.44, 12.09, 1.56], [3.24, 7.19, 1.64], [3.24, 2.31, 1.65], [5.28, 12.27, 22.18], [5.28, 7.36, 22.19], [1.08, 7.25, 22.24], [1.07, 2.35, 22.29], [2.49, 5.52, 24.07], [5.26, 6.21, 0.24], [5.37, 11.35, 0.3], [1.02, 3.48, 0.87], [1.04, 8.43, 1.06], [6.68, 4.68, 1.79], [3.84, 9.62, 1.83], [6.82, 9.65, 1.85], [3.94, 4.65, 1.85], [4.6, 9.84, 22.17], [7.44, 8.48, 22.81], [7.35, 13.24, 23.09], [3.24, 3.05, 23.46], [3.14, 7.98, 23.46], [8.26, 5.86, 23.91], [8.46, 10.73, 23.94], [7.45, 6.05, 3.76], [7.49, 10.94, 3.81], [3.23, 6.01, 3.82], [3.22, 10.9, 3.85], [7.47, 4.86, 5.88], [7.47, 9.75, 5.9], [3.23, 9.71, 5.93], [3.22, 4.82, 5.93], [7.47, 13.44, 8.02], [7.47, 8.57, 7.98], [3.23, 8.53, 8.04], [3.26, 3.65, 8.05], [3.16, 2.35, 10.14], [3.22, 7.24, 10.14], [7.41, 7.46, 10.23], [7.45, 12.25, 10.28], [6.19, 8.93, 12.08], [5.21, 11.24, 11.44], [1.02, 7.33, 13.62], [0.06, 8.92, 11.95], [1.06, 2.51, 13.66], [5.24, 7.36, 13.71], [5.24, 12.27, 13.76], [1.01, 8.57, 15.8], [1.0, 3.71, 15.82], [5.24, 8.6, 15.84], [5.27, 3.72, 15.86], [1.01, 9.77, 17.9], [1.01, 4.9, 17.91], [5.26, 4.92, 17.94], [5.25, 9.79, 17.96], [1.0, 1.23, 20.0], [1.0, 6.1, 20.0], [5.26, 6.14, 20.04], [5.26, 11.0, 20.06], [1.13, 5.89, 2.41], [1.08, 1.12, 2.42], [5.34, 12.14, 3.09], [5.32, 7.3, 3.1], [8.25, 13.34, 3.79], [8.25, 8.44, 3.81], [2.43, 3.54, 3.84], [2.44, 8.42, 3.84], [5.35, 4.74, 4.49], [5.35, 9.62, 4.49], [1.09, 1.24, 5.24], [1.12, 6.13, 5.25], [6.7, 7.31, 5.88], [6.72, 12.18, 5.91], [3.98, 7.27, 5.93], [4.0, 2.4, 5.93], [1.1, 8.47, 6.6], [1.11, 3.59, 6.55], [5.36, 4.93, 7.33], [5.35, 9.88, 7.34], [8.26, 11.05, 8.0], [8.29, 6.19, 7.89], [2.46, 10.97, 8.01], [2.45, 6.1, 8.0], [5.36, 7.29, 8.62], [5.35, 12.18, 8.82], [1.11, 8.61, 9.46], [1.08, 3.74, 9.34], [6.69, 9.9, 9.92], [7.17, 5.06, 10.02], [3.8, 9.67, 10.21], [3.56, 4.8, 10.28], [1.13, 6.32, 11.13], [1.11, 1.34, 11.09], [5.28, 6.57, 11.36], [5.89, 3.84, 11.83], [0.17, 3.92, 11.88], [3.11, 8.0, 12.42], [3.17, 3.0, 12.44], [7.34, 11.15, 12.82], [7.44, 6.18, 13.05], [1.71, 9.86, 13.74], [4.47, 5.02, 13.86], [1.8, 5.01, 13.8], [4.5, 9.9, 13.75], [7.36, 8.72, 14.42], [7.4, 13.51, 14.4], [3.13, 2.45, 15.19], [3.13, 7.33, 15.15], [0.27, 1.28, 15.81], [0.23, 6.16, 15.79], [6.02, 11.04, 15.86], [6.06, 6.18, 15.84], [3.12, 9.84, 16.49], [3.13, 4.98, 16.51], [7.38, 13.38, 17.25], [7.37, 8.52, 17.25], [1.77, 7.33, 17.9], [1.78, 2.45, 17.91], [4.49, 7.35, 17.94], [4.49, 12.23, 17.95], [7.38, 6.17, 18.56], [7.38, 11.04, 18.58], [3.12, 9.71, 19.34], [3.14, 4.84, 19.35], [0.2, 3.6, 19.98], [0.22, 8.49, 19.99], [6.04, 3.67, 20.04], [6.02, 8.55, 20.05], [3.13, 7.38, 20.67], [3.13, 2.49, 20.68], [7.38, 5.94, 21.37], [7.39, 10.93, 21.39], [1.72, 4.75, 21.9], [1.76, 9.65, 21.92], [4.55, 4.92, 22.07]], "top_of_the_easiest_route_A": [[2.21, 10.49, 0.03], [5.4, 8.66, 0.21], [7.33, 7.24, 1.54], [7.44, 12.09, 1.56], [3.24, 7.19, 1.64], [3.24, 2.31, 1.65], [5.28, 12.27, 22.18], [5.28, 7.36, 22.19], [1.08, 7.25, 22.24], [1.07, 2.35, 22.29], [2.49, 5.52, 24.07], [5.26, 6.21, 0.24], [5.37, 11.35, 0.3], [1.02, 3.48, 0.87], [1.04, 8.43, 1.06], [6.68, 4.68, 1.79], [3.84, 9.62, 1.83], [6.82, 9.65, 1.85], [3.94, 4.65, 1.85], [4.6, 9.84, 22.17], [7.44, 8.48, 22.81], [7.35, 13.24, 23.09], [3.24, 3.05, 23.46], [3.14, 7.98, 23.46], [8.26, 5.86, 23.91], [8.46, 10.73, 23.94], [7.46, 6.04, 3.74], [7.49, 10.93, 3.8], [3.23, 6.0, 3.82], [3.23, 10.89, 3.84], [7.48, 4.84, 5.84], [7.47, 9.71, 5.86], [3.24, 9.69, 5.92], [3.23, 4.8, 5.92], [7.49, 13.4, 7.93], [7.49, 8.53, 7.95], [3.24, 8.48, 8.0], [3.22, 3.62, 8.02], [3.24, 2.36, 10.14], [3.21, 7.24, 10.13], [7.43, 7.34, 10.1], [7.45, 12.29, 10.15], [5.78, 9.13, 11.91], [6.27, 4.15, 12.13], [3.09, 5.95, 12.32], [1.16, 7.34, 13.57], [1.07, 2.47, 13.61], [5.26, 7.49, 13.72], [5.23, 12.29, 13.75], [1.02, 8.56, 15.8], [1.03, 3.7, 15.83], [5.28, 8.68, 15.86], [5.26, 3.76, 15.91], [1.0, 9.78, 17.9], [1.02, 4.91, 17.92], [5.27, 4.96, 17.97], [5.25, 9.82, 17.99], [1.0, 1.23, 20.0], [1.0, 6.11, 20.0], [5.26, 6.16, 20.05], [5.26, 11.02, 20.08], [1.14, 5.89, 2.4], [1.09, 1.11, 2.41], [5.35, 12.12, 3.08], [5.32, 7.29, 3.09], [8.26, 13.33, 3.77], [8.26, 8.43, 3.79], [2.43, 3.53, 3.84], [2.44, 8.4, 3.84], [5.35, 4.73, 4.46], [5.35, 9.61, 4.47], [1.1, 1.23, 5.22], [1.12, 6.09, 5.23], [6.72, 7.28, 5.87], [6.7, 12.16, 5.87], [4.0, 7.25, 5.91], [4.0, 2.37, 5.92], [1.12, 8.44, 6.53], [1.11, 3.57, 6.55], [5.36, 4.9, 7.29], [5.36, 9.78, 7.32], [8.29, 11.02, 7.9], [8.28, 6.13, 7.93], [2.46, 10.94, 8.01], [2.46, 6.06, 8.01], [5.36, 7.23, 8.63], [5.36, 12.13, 8.64], [1.12, 8.66, 9.33], [1.09, 3.73, 9.41], [6.85, 9.88, 9.88], [6.74, 4.95, 9.86], [3.99, 9.72, 10.03], [3.86, 4.78, 10.13], [0.99, 6.14, 10.96], [1.14, 1.39, 11.08], [5.39, 11.6, 11.44], [5.39, 6.62, 11.44], [0.18, 8.75, 11.84], [-0.22, 3.76, 11.98], [3.21, 8.39, 12.29], [3.15, 3.24, 12.39], [7.1, 10.03, 13.95], [7.41, 6.15, 13.33], [1.72, 9.89, 13.83], [4.66, 5.02, 13.91], [1.48, 4.91, 13.78], [4.4, 10.0, 13.95], [7.41, 13.27, 14.41], [3.12, 2.5, 15.15], [3.17, 7.34, 15.13], [0.25, 1.31, 15.83], [0.28, 6.18, 15.87], [6.0, 11.16, 16.03], [6.04, 6.27, 15.9], [3.12, 9.87, 16.53], [3.14, 5.03, 16.52], [7.39, 13.42, 17.27], [7.38, 8.56, 17.2], [1.78, 7.35, 17.93], [1.77, 2.47, 17.92], [4.49, 7.4, 17.95], [4.45, 12.29, 18.02], [7.39, 6.22, 18.58], [7.39, 11.06, 18.6], [3.12, 9.73, 19.36], [3.14, 4.86, 19.36], [0.2, 3.62, 19.98], [0.22, 8.5, 19.99], [6.04, 3.69, 20.06], [6.03, 8.57, 20.06], [3.13, 7.39, 20.68], [3.12, 2.51, 20.69], [7.39, 5.94, 21.37], [7.4, 10.92, 21.4], [1.72, 4.75, 21.91], [1.75, 9.66, 21.92], [4.54, 4.93, 22.08]]}, "run_times": ["search for forms and paths on the learned potential PET-MAD (137 atoms): 8,069 s on 16 vCPUs (AMD EPYC).", "r²SCAN relaxations of forms, paths and saddles in the DFT code, 35 runs (95 to 137 atoms): 98 to 1,812 s each on 8 vCPUs (AMD EPYC, Intel Xeon).", "search for forms and paths on the learned potential PET-MAD, 10 runs (95 to 137 atoms): 3 to 1,083 s each on 8 vCPUs (AMD EPYC, Intel Xeon).", "r²SCAN single point, with a search for lower electronic states, in the DFT code, 16 runs (137 to 138 atoms): 25 to 39 s each on one H200.", "PBEsol stresses of the perfect crystal, for its lattice, in the DFT code (6 atoms): 51 s on 16 vCPUs (AMD EPYC).", "PBEsol single point, with a search for lower electronic states, in the DFT code, 4 runs (137 to 138 atoms): 13 to 16 s each on one H200.", "RPBE stresses of the perfect crystal, for its lattice, in the DFT code (6 atoms): 49 s on 16 vCPUs (AMD EPYC).", "RPBE single point, with a search for lower electronic states, in the DFT code, 3 runs (137 atoms): 15 to 19 s each on one H200.", "RPBE single point, with a search for lower electronic states, in the DFT code (138 atoms): 16 s on one H100.", "r²SCAN single point, with a search for lower electronic states, in the DFT code, 10 runs (95 to 96 atoms): 247 to 417 s each on 8 vCPUs (AMD EPYC).", "PBEsol single point, with a search for lower electronic states, in the DFT code, 4 runs (95 to 96 atoms): 120 to 219 s each on 8 vCPUs (AMD EPYC).", "RPBE single point, with a search for lower electronic states, in the DFT code, 4 runs (95 to 96 atoms): 129 to 164 s each on 8 vCPUs (AMD EPYC)."]}